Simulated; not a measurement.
{"series": "Local modes of an atom on a site of Ga in zinc-blende GaP", "what_changes": "the atom, with its charge", "about": "These values are gathered from the members' own records, and the series may have further members that aren't given here. A pair of members is compared in the methods that have both. The methods disagree on it if two put it in opposite orders, each by more than any stated margin, and it's otherwise too close to tell if one is within that margin. Signs are counted likewise. A percentage is null where the mean size is within the margin. Agreement between methods doesn't show that they're right.", "quantities": [{"quantity": "the harmonic wavenumber of the highest local vibrational mode of the defect's light atoms and their neighbours, in cm⁻¹", "methods_and_checks": ["Plane-wave PAW DFT in VASP, by finite displacements, in cells of 64 to 224 sites. Each method relaxes the defect itself, on one fixed lattice. A mode counts as local only outside the host's phonon bands, so a defect with none may still vibrate faster than one whose mode lies in a gap between them. Another method's value is for the mode that is highest in r²SCAN, though it may not be that method's own highest. It's r²SCAN's value times their ratio, which may be from a smaller cell or fewer k-points. A small v is a vacancy. For modes of heavier atoms, r²SCAN passed a check against 45 measured lines in semiconductors, with none in an oxide. It found no mode for one. Its harmonic values of the rest were 2.0% off on average and 9% at worst, and its changes between defects in one host were 8% off, with the right sign in 269 of the 270 that were over 3%. HSE06 was about 2% off, and PBEsol and RPBE 3 to 4% too low."], "members": [{"member": "Be_Ga(-1)", "note": "In r²SCAN it lies 29% above the host's phonon bands. The light atom with the largest share is Be (82%), which is nearest to P at 2.22 Å and P at 2.22 Å.", "r²SCAN": 513.0, "HSE06": 527.0, "PBEsol": 537.0, "RPBE": 546.0}, {"member": "Si_Ga(+1)", "note": "In r²SCAN it lies 15% above the host's phonon bands. The light atom with the largest share is Si (55%), which is nearest to P at 2.29 Å and P at 2.29 Å.", "r²SCAN": 456.0, "HSE06": 467.0, "PBEsol": 446.0, "RPBE": 458.0}, {"member": "P_Ga(+1)", "note": "In r²SCAN it lies in the gap between the host's phonon bands, from 255 to 329 cm⁻¹. It's mostly a motion of the atoms about the light ones.", "r²SCAN": 291.0, "HSE06": 302.0, "PBEsol": 284.0, "RPBE": 296.0}, {"member": "P_Ga(+2)", "note": "In r²SCAN it lies 6% above the host's phonon bands, but so near them that the longest longitudinal optical waves, which the cell lacks, may reach it. The light atom with the largest share is P (49%), which is nearest to P at 2.25 Å and P at 2.25 Å.", "r²SCAN": 421.0, "HSE06": 441.0, "PBEsol": 408.0, "RPBE": 422.0}, {"member": "P_Ga(0)", "note": "In r²SCAN it lies 13% above the host's phonon bands. The light atom with the largest share is P (50%), which is nearest to P at 2.23 Å and P at 2.23 Å.", "r²SCAN": 449.0, "HSE06": 468.0, "PBEsol": 437.0, "RPBE": 448.0}], "agreement": {"margin": 10.0, "all methods": {"on_each_member's_sign": {"agree": 5, "disagree": 0}, "on_each_pair's_order": {"agree": 9, "disagree": 0, "too_close_to_tell": 1}}, "HSE06 against r²SCAN": {"on_each_member's_sign": {"agree": 5, "disagree": 0}, "on_each_pair's_order": {"agree": 9, "disagree": 0, "too_close_to_tell": 1}, "mean_difference": 15.0, "mean_absolute_difference_as_percent_of_the_mean_size": 3.5, "mean_absolute_difference_in_changes_between_members_as_percent_of_their_mean_size": 5.4}, "PBEsol against r²SCAN": {"on_each_member's_sign": {"agree": 5, "disagree": 0}, "on_each_pair's_order": {"agree": 9, "disagree": 0, "too_close_to_tell": 1}, "mean_difference": -3.6, "mean_absolute_difference_as_percent_of_the_mean_size": 3.1, "mean_absolute_difference_in_changes_between_members_as_percent_of_their_mean_size": 16.5}, "RPBE against r²SCAN": {"on_each_member's_sign": {"agree": 5, "disagree": 0}, "on_each_pair's_order": {"agree": 9, "disagree": 0, "too_close_to_tell": 1}, "mean_difference": 8.0, "mean_absolute_difference_as_percent_of_the_mean_size": 2.0, "mean_absolute_difference_in_changes_between_members_as_percent_of_their_mean_size": 15.0}}}]}